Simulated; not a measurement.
{"material": "P4₂/mbc PdSe(110) on C2/m HgCdO₂(11-1)", "family": "junctions of semiconductors and insulators", "design": {"substrate": "HgCdO2", "film": "PdSe", "fit": 1}, "method": "One abrupt interface between two stoichiometric slabs in vacuum, at 0 K, with the film strained to the substrate. Indices are on the axes of each space group's standard setting. Each crystal was relaxed beforehand in r²SCAN+rVV10 in VASP. The learned potential PET-MAD ranked its faces and endings, and with D3 chose the arrangement, and but for magnetic metals and some other magnets set the film's thinning and inner displacements and each slab's far face, which DFT holds as they are. r²SCAN+rVV10 in our DFT code (PAW, 480 eV, dipole correction) relaxed up to 6 Å on each side of the interface, and the same atoms of each slab alone, for up to three pairs of endings. The values are those of the pair with the highest work of separation less the cost of its two cuts, which is the potential's less what the bare slabs gain in DFT. Band edges are those of the unstrained bulk crystals in HSE06, plus any spin–orbit shift from r²SCAN in VASP, lined up by the atoms' potentials in each slab's middle, and followed to the interface along any field there.", "check_against_measurements": {"summary": "The valence offsets were compared with published measurements on 103 pairs, whatever face was measured, and the conduction offsets on 40, many of them derived from measured gaps. They were 0.91 and 0.93 eV off (root mean square). Half of the valence offsets were within 0.38 eV, but 19 missed by over 1 eV, and the worst by 3.9 eV. Sorted afterwards, those with a face that is said to be made neutral by a partly filled plane, or with a warning of a field, did no better than predicting no change, and those with a gap of over 6 eV were about 1.2 eV off. The work and the dipole are unchecked. About a fifth of the library was added after this comparison: most of its magnets, ordered alloys and semimetals, every crystal of over 24 atoms, and those with Pr, Nd or a noble gas.", "properties": {"valence offset": {"bar": "missed, with a mean error in a change of 0.92 eV, against a bar of 0.35 and 1.76 for predicting no change", "least_change_taken_as_resolved": "0.95 eV"}, "conduction offset": {"bar": "missed, with a mean error in a change of 0.70 eV, against a bar of 0.35 and 1.42 for predicting no change", "least_change_taken_as_resolved": "0.95 eV"}}}, "known_limit": "Our DFT code often warns that a k-mesh, which is shifted off Γ, lacks the crystal's symmetry. For 107 bulk crystals with that warning, the HSE06 gaps were within 0.1 eV of VASP's. Its effect on the slabs is untested.", "warnings": ["Only those faces of PdSe that have small cells were tried, so it may have one of lower energy.", "Nothing tests how far the two crystals would react in time, or whether this interface could be grown. Other faces, endings or oxygen contents can give very different values."], "caution": "Some of these results are doubtful; see the notes after them.", "substrate": {"formula": "HgCdO2", "space_group": "C2/m", "lattice_lengths_A": [6.019, 3.463, 6.466], "face": "(11-1)", "cells_in_the_ending": 1, "outer_planes_before_relaxing": "O, HgCd at 0.6 Å, O at 1.1 Å, O at 2.8 Å", "on_the_relaxed_bare_face": "each element's outermost atom lies at a depth of 0.0 Å for O, 0.4 Å for Hg and 0.5 Å for Cd", "hse06_gap_eV": 1.85, "r2scan_rvv10_gap_without_spin_orbit_coupling_eV": 0.79, "spin_orbit_coupling_included": true, "bare_ionisation_energy_eV": 6.23, "bare_electron_affinity_eV": 4.38}, "film": {"formula": "PdSe", "space_group": "P4_2/mbc", "lattice_lengths_A": [11.649, 11.649, 7.026], "face": "(110)", "cells_in_the_ending": 1, "outer_planes_before_relaxing": "Se₄, Pd₂ at 1.3 Å, Pd₂ at 1.6 Å, Pd₂ at 2.0 Å", "on_the_relaxed_bare_face": "each element's outermost atom lies at a depth of 0.0 Å for Se and 0.4 Å for Pd", "note": "The lattice lengths are the unstrained crystal's, and the bare levels the strained film's.", "hse06_gap_eV": 0.91, "r2scan_rvv10_gap_without_spin_orbit_coupling_eV": 0.36, "spin_orbit_coupling_included": true, "bare_ionisation_energy_eV": 6.3, "bare_electron_affinity_eV": 5.39}, "fit": "1 cell of PdSe(110) on 5 of HgCdO₂(11-1), with [001] along [011], in 115.2 Å² and 304 atoms; the film is strained by +4.4% and −4.7% in the plane and +0.8% along its normal", "values": {"valence_offset_eV": 0.49, "conduction_offset_eV": -0.45, "work_of_separation_J_per_m2": 0.33, "shortest_distance_across_A": 1.84, "interface_dipole_eV": 0.56, "alignment": "straddling (type I), with the lower conduction edge in PdSe and the higher valence edge in PdSe"}, "standard_errors": {}, "definitions": {"valence_offset_eV": "The film's valence edge less the substrate's.", "conduction_offset_eV": "The film's conduction edge less the substrate's.", "work_of_separation_J_per_m2": "The energy to part the interface into two relaxed slabs, with the film still strained.", "shortest_distance_across_A": "The shortest distance between an atom of the substrate and one of the film.", "interface_dipole_eV": "How far joining raises the film's levels against the substrate's, from where a common vacuum level puts them."}, "search": ["the learned potential PET-MAD, with D3's dispersion, relaxed 32 placings, and has a work of separation of 0.35 J/m² for this one", "HgCdO₂ ends, before relaxing and in one cell of its face, in O, HgCd at 0.6 Å, O at 1.1 Å, O at 2.8 Å", "PdSe ends, before relaxing and in one cell of its face, in Se₄, Pd₂ at 1.3 Å, Pd₂ at 1.6 Å, Pd₂ at 2.0 Å"], "other_endings": [], "bonding": "shortest distance across 1.84 Å (Se–O, the film's atom first); contacts within 1.17 times their covalent radii and 0.7 Å of both atoms' shortest: Se–O 0.9 per nm² at 1.84 Å, Se–Hg 0.9 per nm² at 2.92 Å", "structure": {"cell_A": [[3.127, 6.635, 0.0], [-14.233, 6.635, 0.0], [0.0, 0.0, 61.44]], "symbols": "O Hg Cd O O Hg Cd O O Hg Cd O O Hg Cd O O Hg Cd O O Hg Cd O O Hg Cd O O Hg Cd O O Hg Cd O O Hg Cd O O Hg Cd O O Hg Cd O O Hg Cd O O Hg Cd O O Hg Cd O O Hg Cd O O Hg Cd O O Hg Cd O O Hg Cd O O Hg Cd O O Hg Cd O O Hg Cd O O Hg Cd O O Hg Cd O O Hg Cd O O Hg Cd O O Hg Cd O O Hg Cd O O Hg Cd O O Hg Cd O O Hg Cd O O Hg Cd O O Hg Cd O O Hg Cd O O Hg Cd O O Hg Cd O O Hg Cd O O Hg Cd O O Hg Cd O O Hg Cd O Se Se Se Se Pd Pd Pd Pd Pd Pd Pd Pd Se Se Se Se Se Se Pd Pd Pd Pd Pd Pd Se Se Se Se Pd Pd Se Se Se Se Se Se Pd Pd Pd Pd Pd Pd Pd Pd Se Se Se Se Se Se Se Se Pd Pd Pd Pd Pd Pd Pd Pd Se Se Se Se Se Se Pd Pd Pd Pd Pd Pd Se Se Se Se Pd Pd Se Se Se Se Se Se Pd Pd Pd Pd Pd Pd Pd Pd Se Se Se Se Se Se Se Se Pd Pd Pd Pd Pd Pd Pd Pd Se Se Se Se Se Se Pd Pd Pd Pd Pd Pd Se Se Se Se Pd Pd Se Se Se Se Se Se Pd Pd Pd Pd Pd Pd Pd Pd Se Se Se Se", "substrate_atoms": 160, "positions_from_the_learned_potential_A": [[-8.92, 11.88, 6.51], [-8.72, 7.18, 6.88], [-10.64, 10.59, 7.01], [-8.88, 9.11, 7.31], [-10.63, 10.78, 9.28], [-10.81, 12.68, 9.75], [-8.9, 9.35, 9.68], [-10.64, 7.94, 10.22], [-8.9, 9.7, 11.95], [-9.07, 11.6, 12.52], [-10.63, 8.29, 12.52], [-8.89, 6.87, 13.08], [-10.63, 8.71, 14.78], [-10.8, 10.61, 15.35], [-8.89, 7.29, 15.35], [-10.97, 12.51, 15.91], [-8.88, 7.71, 17.62], [-9.05, 9.62, 18.18], [-10.96, 12.93, 18.18], [-9.22, 11.52, 18.74], [-10.61, 6.72, 20.45], [-10.78, 8.62, 21.01], [-9.21, 11.94, 21.01], [-10.95, 10.52, 21.58], [-9.21, 12.28, 23.33], [-9.03, 7.55, 23.84], [-10.94, 10.85, 23.84], [-9.21, 9.43, 24.37], [-10.95, 11.02, 26.18], [-10.56, 6.26, 27.12], [-9.11, 9.74, 26.61], [-7.42, 8.37, 27.05], [-8.57, 5.25, 6.51], [-5.25, 7.18, 6.88], [-7.17, 10.59, 7.01], [-5.41, 9.11, 7.31], [-7.16, 10.78, 9.28], [-10.46, 6.04, 9.75], [-5.43, 9.35, 9.68], [-7.16, 7.94, 10.22], [-5.43, 9.7, 11.95], [-8.72, 4.97, 12.52], [-7.16, 8.29, 12.52], [-5.42, 6.87, 13.08], [-7.15, 8.71, 14.78], [-7.32, 10.61, 15.35], [-5.42, 7.29, 15.35], [-10.62, 5.88, 15.91], [-5.41, 7.71, 17.62], [-5.58, 9.62, 18.18], [-10.61, 6.3, 18.18], [-8.88, 4.88, 18.74], [-7.14, 6.72, 20.45], [-7.31, 8.62, 21.01], [-8.87, 5.3, 21.01], [-7.48, 10.52, 21.58], [-8.86, 5.66, 23.31], [-5.57, 7.56, 23.78], [-7.47, 10.89, 23.85], [-5.74, 9.46, 24.27], [-7.39, 11.14, 26.2], [-7.28, 6.45, 26.66], [-5.67, 9.63, 26.55], [-3.94, 8.39, 27.16], [-5.1, 5.25, 6.51], [-1.78, 7.18, 6.88], [-6.82, 3.95, 7.01], [-5.07, 2.47, 7.31], [-6.82, 4.14, 9.28], [-6.99, 6.04, 9.75], [-5.08, 2.71, 9.68], [-3.69, 7.94, 10.22], [-5.08, 3.07, 11.95], [-5.25, 4.97, 12.52], [-3.69, 8.29, 12.52], [-1.95, 6.87, 13.08], [-3.68, 8.71, 14.78], [-6.98, 3.97, 15.35], [-1.94, 7.29, 15.35], [-7.15, 5.88, 15.91], [-1.94, 7.71, 17.62], [-5.23, 2.98, 18.18], [-7.14, 6.3, 18.18], [-5.4, 4.88, 18.74], [-3.66, 6.72, 20.45], [-3.83, 8.62, 21.01], [-5.4, 5.3, 21.01], [-7.13, 3.89, 21.58], [-5.4, 5.66, 23.31], [-2.11, 7.58, 23.78], [-7.13, 4.25, 23.85], [-5.4, 2.84, 24.3], [-7.13, 4.52, 26.22], [-3.8, 6.48, 26.73], [-5.39, 3.09, 26.57], [-3.66, 1.82, 27.09], [1.84, 5.25, 6.51], [-12.19, 7.18, 6.88], [0.12, 3.95, 7.01], [-12.35, 9.11, 7.31], [0.13, 4.14, 9.28], [-0.05, 6.04, 9.75], [-12.37, 9.35, 9.68], [0.12, 1.31, 10.22], [-12.37, 9.7, 11.95], [1.69, 4.97, 12.52], [0.13, 1.65, 12.52], [-12.37, 6.87, 13.08], [0.14, 2.07, 14.78], [-0.03, 3.97, 15.35], [-12.36, 7.29, 15.35], [-0.21, 5.88, 15.91], [-12.35, 7.71, 17.62], [-12.52, 9.62, 18.18], [-0.2, 6.3, 18.18], [1.54, 4.88, 18.74], [-14.08, 6.72, 20.45], [-0.02, 1.99, 21.01], [1.55, 5.3, 21.01], [-0.19, 3.89, 21.58], [1.57, 5.65, 23.31], [-12.51, 7.54, 23.84], [-0.21, 4.26, 23.79], [-12.68, 9.45, 24.3], [-0.32, 4.64, 26.03], [-11.11, 13.01, 26.55], [1.38, 3.26, 26.52], [-10.36, 8.17, 27.84], [-1.63, 5.25, 6.51], [1.69, 7.18, 6.88], [-3.35, 3.95, 7.01], [-1.59, 2.47, 7.31], [-3.34, 4.14, 9.28], [-3.52, 6.04, 9.75], [-1.61, 2.71, 9.68], [-0.22, 7.94, 10.22], [-1.61, 3.07, 11.95], [-1.78, 4.97, 12.52], [-3.34, 1.65, 12.52], [1.52, 6.87, 13.08], [-3.34, 2.07, 14.78], [-3.51, 3.97, 15.35], [1.53, 7.29, 15.35], [-3.68, 5.88, 15.91], [-1.59, 1.08, 17.62], [-1.76, 2.98, 18.18], [-3.67, 6.3, 18.18], [-1.93, 4.88, 18.74], [-0.19, 6.72, 20.45], [-3.49, 1.99, 21.01], [-1.93, 5.3, 21.01], [-3.66, 3.89, 21.58], [-1.95, 5.69, 23.28], [-1.75, 0.92, 23.79], [-3.67, 4.27, 23.85], [-1.96, 2.82, 24.25], [-3.68, 4.57, 26.22], [-0.44, 6.55, 26.59], [-1.95, 3.08, 26.52], [-0.16, 1.71, 26.75], [-11.69, 9.2, 54.93], [-10.22, 12.32, 54.93], [1.92, 6.92, 54.93], [0.26, 3.4, 54.93], [-11.66, 7.05, 53.65], [0.25, 5.56, 53.66], [0.01, 1.61, 53.23], [-11.43, 10.98, 53.23], [-7.41, 9.11, 52.02], [-3.86, 3.44, 51.71], [-4.58, 9.27, 51.91], [-5.7, 6.84, 51.94], [-8.07, 11.65, 52.15], [-9.8, 8.01, 52.17], [-0.18, 7.6, 52.12], [-1.6, 4.58, 52.12], [-12.81, 9.61, 51.76], [-11.25, 12.93, 51.76], [-2.21, 6.72, 51.11], [-9.19, 5.9, 51.1], [-9.57, 12.18, 50.23], [-0.24, 3.76, 50.23], [1.32, 7.09, 50.22], [-11.15, 8.81, 50.23], [-5.63, 10.36, 50.14], [-4.27, 5.61, 50.4], [-2.67, 9.0, 50.41], [-7.22, 6.97, 50.17], [-7.54, 9.18, 49.29], [-4.01, 3.51, 49.02], [-11.24, 12.94, 48.59], [-12.81, 9.62, 48.59], [-1.76, 4.26, 48.44], [-0.03, 7.94, 48.43], [-9.62, 8.35, 48.44], [-8.23, 11.31, 48.43], [-5.69, 6.31, 48.34], [-4.13, 9.62, 48.33], [-1.93, 6.57, 47.51], [-9.45, 6.04, 47.51], [-12.97, 7.66, 47.14], [1.58, 4.94, 47.14], [-1.68, 2.42, 46.78], [-9.7, 10.19, 46.78], [-4.07, 5.76, 46.6], [-2.69, 8.72, 46.59], [-5.57, 10.52, 46.59], [-7.31, 6.85, 46.6], [1.37, 6.85, 45.56], [-0.02, 3.89, 45.57], [-11.37, 8.72, 45.57], [-9.62, 12.4, 45.55], [-4.15, 3.56, 45.37], [-7.23, 9.05, 45.38], [-7.1, 4.95, 45.02], [-4.28, 7.66, 45.02], [-0.77, 6.04, 44.65], [-10.61, 6.57, 44.65], [-11.25, 12.94, 43.81], [-12.81, 9.63, 43.82], [-0.94, 8.35, 43.71], [-2.68, 4.67, 43.73], [-7.32, 10.9, 43.72], [-8.71, 7.94, 43.73], [-5.69, 6.3, 43.56], [-4.13, 9.62, 43.56], [-9.38, 10.05, 42.68], [-2.0, 2.56, 42.68], [-2.5, 8.85, 41.93], [-7.32, 7.09, 41.93], [-5.75, 10.4, 41.93], [-4.07, 5.53, 41.93], [1.59, 6.95, 41.92], [-11.41, 8.97, 41.93], [-9.85, 12.29, 41.92], [0.03, 3.64, 41.94], [-0.44, 5.88, 41.18], [-10.94, 6.73, 41.18], [-4.13, 9.62, 40.29], [-5.69, 6.31, 40.29], [-8.88, 7.58, 40.14], [-7.15, 11.25, 40.13], [-2.5, 5.03, 40.14], [-1.11, 7.99, 40.13], [-12.81, 9.62, 40.04], [-11.25, 12.94, 40.03], [-9.05, 9.89, 39.21], [-2.34, 2.72, 39.21], [-5.85, 4.34, 38.83], [-5.53, 8.26, 38.84], [-8.79, 5.74, 38.48], [-2.59, 6.87, 38.48], [-11.19, 9.08, 38.3], [-9.8, 12.04, 38.29], [1.55, 7.2, 38.29], [-0.19, 3.53, 38.3], [-5.75, 10.16, 37.26], [-7.13, 7.21, 37.27], [-4.25, 5.41, 37.27], [-2.51, 9.08, 37.25], [-11.27, 6.87, 37.07], [-0.11, 5.73, 37.07], [0.02, 1.63, 36.72], [-11.4, 10.98, 36.72], [-7.89, 9.36, 36.35], [-3.49, 3.25, 36.35], [-4.13, 9.62, 35.51], [-5.69, 6.31, 35.52], [-8.05, 11.67, 35.41], [-9.79, 7.99, 35.43], [-0.2, 7.58, 35.42], [-1.59, 4.62, 35.43], [-12.81, 9.62, 35.26], [-11.24, 12.94, 35.26], [-2.26, 6.74, 34.55], [-8.96, 5.8, 34.89], [-9.56, 12.22, 33.61], [-0.21, 3.78, 33.63], [1.35, 7.08, 33.63], [-11.17, 8.8, 33.62], [-5.63, 10.37, 33.48], [-4.26, 5.73, 33.56], [-2.76, 8.9, 33.53], [-7.23, 6.98, 33.51], [-7.68, 9.25, 32.72], [-3.96, 3.49, 32.64], [-11.18, 13.0, 32.01], [-12.79, 9.6, 32.02], [-1.79, 4.35, 31.86], [-0.09, 7.93, 31.85], [-9.69, 8.29, 31.75], [-8.21, 11.4, 31.74], [-5.0, 8.0, 33.04], [-6.5, 4.66, 33.12], [-0.68, 6.02, 30.38], [-9.1, 5.87, 32.12], [-12.9, 7.69, 30.47], [1.78, 4.88, 30.53], [-1.53, 2.36, 30.46], [-9.85, 10.28, 30.2], [1.26, 6.92, 29.17], [-0.19, 3.96, 29.15], [-11.56, 9.07, 28.91], [-9.63, 12.38, 29.0]], "relaxed_positions_A": [[-8.92, 11.88, 6.51], [-8.72, 7.18, 6.88], [-10.64, 10.59, 7.01], [-8.88, 9.11, 7.31], [-10.63, 10.78, 9.28], [-10.81, 12.68, 9.75], [-8.9, 9.35, 9.68], [-10.64, 7.94, 10.22], [-8.9, 9.7, 11.95], [-9.07, 11.6, 12.52], [-10.63, 8.29, 12.52], [-8.89, 6.87, 13.08], [-10.63, 8.71, 14.78], [-10.8, 10.61, 15.35], [-8.89, 7.29, 15.35], [-10.97, 12.51, 15.91], [-8.88, 7.71, 17.62], [-9.05, 9.62, 18.18], [-10.96, 12.93, 18.18], [-9.22, 11.52, 18.74], [-10.61, 6.72, 20.45], [-10.78, 8.62, 21.01], [-9.21, 11.94, 21.01], [-10.95, 10.52, 21.58], [-9.21, 12.28, 23.33], [-9.03, 7.56, 23.85], [-10.94, 10.86, 23.83], [-9.2, 9.45, 24.37], [-10.97, 11.04, 26.17], [-10.55, 6.31, 27.07], [-9.11, 9.8, 26.6], [-7.42, 8.42, 27.06], [-8.57, 5.25, 6.51], [-5.25, 7.18, 6.88], [-7.17, 10.59, 7.01], [-5.41, 9.11, 7.31], [-7.16, 10.78, 9.28], [-10.46, 6.04, 9.75], [-5.43, 9.35, 9.68], [-7.16, 7.94, 10.22], [-5.43, 9.7, 11.95], [-8.72, 4.97, 12.52], [-7.16, 8.29, 12.52], [-5.42, 6.87, 13.08], [-7.15, 8.71, 14.78], [-7.32, 10.61, 15.35], [-5.42, 7.29, 15.35], [-10.62, 5.88, 15.91], [-5.41, 7.71, 17.62], [-5.58, 9.62, 18.18], [-10.61, 6.3, 18.18], [-8.88, 4.88, 18.74], [-7.14, 6.72, 20.45], [-7.31, 8.62, 21.01], [-8.87, 5.3, 21.01], [-7.48, 10.52, 21.58], [-8.86, 5.68, 23.3], [-5.56, 7.58, 23.78], [-7.47, 10.9, 23.84], [-5.73, 9.48, 24.27], [-7.38, 11.17, 26.17], [-7.29, 6.5, 26.66], [-5.67, 9.67, 26.54], [-3.95, 8.43, 27.15], [-5.1, 5.25, 6.51], [-1.78, 7.18, 6.88], [-6.82, 3.95, 7.01], [-5.07, 2.47, 7.31], [-6.82, 4.14, 9.28], [-6.99, 6.04, 9.75], [-5.08, 2.71, 9.68], [-3.69, 7.94, 10.22], [-5.08, 3.07, 11.95], [-5.25, 4.97, 12.52], [-3.69, 8.29, 12.52], [-1.95, 6.87, 13.08], [-3.68, 8.71, 14.78], [-6.98, 3.97, 15.35], [-1.94, 7.29, 15.35], [-7.15, 5.88, 15.91], [-1.94, 7.71, 17.62], [-5.23, 2.98, 18.18], [-7.14, 6.3, 18.18], [-5.4, 4.88, 18.74], [-3.66, 6.72, 20.45], [-3.83, 8.62, 21.01], [-5.4, 5.3, 21.01], [-7.13, 3.89, 21.58], [-5.41, 5.68, 23.3], [-2.11, 7.6, 23.78], [-7.13, 4.28, 23.84], [-5.41, 2.86, 24.29], [-7.14, 4.57, 26.22], [-3.81, 6.52, 26.69], [-5.39, 3.13, 26.56], [-3.67, 1.85, 27.07], [1.84, 5.25, 6.51], [-12.19, 7.18, 6.88], [0.12, 3.95, 7.01], [-12.35, 9.11, 7.31], [0.13, 4.14, 9.28], [-0.05, 6.04, 9.75], [-12.37, 9.35, 9.68], [0.12, 1.31, 10.22], [-12.37, 9.7, 11.95], [1.69, 4.97, 12.52], [0.13, 1.65, 12.52], [-12.37, 6.87, 13.08], [0.14, 2.07, 14.78], [-0.03, 3.97, 15.35], [-12.36, 7.29, 15.35], [-0.21, 5.88, 15.91], [-12.35, 7.71, 17.62], [-12.52, 9.62, 18.18], [-0.2, 6.3, 18.18], [1.54, 4.88, 18.74], [-14.08, 6.72, 20.45], [-0.02, 1.99, 21.01], [1.55, 5.3, 21.01], [-0.19, 3.89, 21.58], [1.57, 5.66, 23.31], [-12.51, 7.54, 23.84], [-0.21, 4.27, 23.79], [-12.68, 9.46, 24.3], [-0.32, 4.65, 26.01], [-11.12, 13.04, 26.53], [1.38, 3.28, 26.52], [-10.35, 8.22, 27.77], [-1.63, 5.25, 6.51], [1.69, 7.18, 6.88], [-3.35, 3.95, 7.01], [-1.59, 2.47, 7.31], [-3.34, 4.14, 9.28], [-3.52, 6.04, 9.75], [-1.61, 2.71, 9.68], [-0.22, 7.94, 10.22], [-1.61, 3.07, 11.95], [-1.78, 4.97, 12.52], [-3.34, 1.65, 12.52], [1.52, 6.87, 13.08], [-3.34, 2.07, 14.78], [-3.51, 3.97, 15.35], [1.53, 7.29, 15.35], [-3.68, 5.88, 15.91], [-1.59, 1.08, 17.62], [-1.76, 2.98, 18.18], [-3.67, 6.3, 18.18], [-1.93, 4.88, 18.74], [-0.19, 6.72, 20.45], [-3.49, 1.99, 21.01], [-1.93, 5.3, 21.01], [-3.66, 3.89, 21.58], [-1.95, 5.7, 23.27], [-1.76, 0.93, 23.79], [-3.67, 4.29, 23.84], [-1.96, 2.84, 24.24], [-3.69, 4.6, 26.19], [-0.45, 6.57, 26.56], [-1.95, 3.11, 26.52], [-0.17, 1.74, 26.77], [-11.67, 9.19, 54.97], [-10.19, 12.31, 54.96], [1.94, 6.9, 54.96], [0.28, 3.39, 54.96], [-11.64, 7.03, 53.69], [0.27, 5.55, 53.69], [0.04, 1.6, 53.27], [-11.4, 10.97, 53.27], [-7.39, 9.09, 52.06], [-3.84, 3.43, 51.75], [-4.55, 9.26, 51.95], [-5.68, 6.82, 51.97], [-8.04, 11.64, 52.19], [-9.77, 7.99, 52.2], [-0.15, 7.59, 52.16], [-1.57, 4.57, 52.16], [-12.79, 9.59, 51.8], [-11.22, 12.92, 51.8], [-2.19, 6.7, 51.15], [-9.17, 5.89, 51.14], [-9.54, 12.17, 50.27], [-0.22, 3.75, 50.26], [1.35, 7.08, 50.26], [-11.13, 8.8, 50.27], [-5.6, 10.34, 50.18], [-4.24, 5.6, 50.44], [-2.65, 8.99, 50.44], [-7.2, 6.96, 50.21], [-7.51, 9.17, 49.32], [-3.99, 3.49, 49.06], [-11.22, 12.93, 48.63], [-12.78, 9.61, 48.63], [-1.74, 4.25, 48.48], [-0.0, 7.92, 48.46], [-9.59, 8.34, 48.48], [-8.2, 11.3, 48.47], [-5.67, 6.29, 48.38], [-4.1, 9.61, 48.37], [-1.91, 6.56, 47.55], [-9.43, 6.02, 47.55], [-12.94, 7.65, 47.17], [1.61, 4.93, 47.18], [-1.65, 2.41, 46.82], [-9.68, 10.18, 46.82], [-4.05, 5.75, 46.64], [-2.66, 8.71, 46.63], [-5.54, 10.51, 46.63], [-7.29, 6.83, 46.64], [1.39, 6.83, 45.6], [0.01, 3.87, 45.6], [-11.34, 8.71, 45.6], [-9.6, 12.38, 45.59], [-4.13, 3.54, 45.41], [-7.2, 9.04, 45.41], [-7.08, 4.93, 45.06], [-4.26, 7.65, 45.06], [-0.75, 6.02, 44.69], [-10.59, 6.56, 44.68], [-11.22, 12.93, 43.85], [-12.78, 9.61, 43.86], [-0.91, 8.34, 43.75], [-2.65, 4.66, 43.77], [-7.29, 10.88, 43.76], [-8.68, 7.92, 43.77], [-5.67, 6.29, 43.6], [-4.1, 9.61, 43.6], [-9.36, 10.04, 42.72], [-1.98, 2.54, 42.72], [-2.48, 8.84, 41.96], [-7.29, 7.07, 41.97], [-5.73, 10.39, 41.96], [-4.04, 5.51, 41.97], [1.62, 6.94, 41.96], [-11.39, 8.96, 41.97], [-9.82, 12.28, 41.96], [0.06, 3.63, 41.97], [-0.42, 5.86, 41.22], [-10.92, 6.72, 41.21], [-4.1, 9.61, 40.33], [-5.67, 6.29, 40.33], [-8.86, 7.57, 40.18], [-7.12, 11.24, 40.16], [-2.48, 5.02, 40.18], [-1.09, 7.98, 40.17], [-12.78, 9.61, 40.08], [-11.22, 12.92, 40.07], [-9.02, 9.87, 39.25], [-2.31, 2.7, 39.24], [-5.82, 4.33, 38.87], [-5.51, 8.25, 38.88], [-8.77, 5.72, 38.52], [-2.56, 6.86, 38.52], [-11.16, 9.07, 38.34], [-9.78, 12.03, 38.33], [1.57, 7.19, 38.33], [-0.17, 3.52, 38.34], [-5.72, 10.15, 37.3], [-7.11, 7.19, 37.3], [-4.22, 5.39, 37.3], [-2.48, 9.07, 37.29], [-11.24, 6.86, 37.11], [-0.09, 5.72, 37.11], [0.04, 1.61, 36.76], [-11.38, 10.96, 36.76], [-7.87, 9.34, 36.39], [-3.47, 3.24, 36.38], [-4.1, 9.61, 35.55], [-5.66, 6.3, 35.56], [-8.03, 11.65, 35.45], [-9.77, 7.98, 35.47], [-0.18, 7.56, 35.45], [-1.57, 4.61, 35.47], [-12.78, 9.61, 35.3], [-11.22, 12.93, 35.3], [-2.24, 6.72, 34.58], [-8.94, 5.79, 34.94], [-9.53, 12.22, 33.63], [-0.19, 3.73, 33.66], [1.39, 7.09, 33.66], [-11.15, 8.78, 33.64], [-5.66, 10.35, 33.54], [-4.25, 5.72, 33.57], [-2.76, 8.9, 33.55], [-7.23, 7.01, 33.57], [-7.7, 9.26, 32.68], [-3.96, 3.48, 32.57], [-11.16, 12.97, 32.01], [-12.76, 9.57, 32.03], [-1.78, 4.31, 31.87], [-0.09, 7.9, 31.88], [-9.7, 8.26, 31.73], [-8.17, 11.43, 31.74], [-4.97, 7.99, 33.12], [-6.52, 4.67, 33.24], [-0.73, 6.02, 30.38], [-9.03, 5.85, 32.13], [-12.84, 7.65, 30.48], [1.75, 4.87, 30.55], [-1.57, 2.35, 30.44], [-9.79, 10.27, 30.2], [1.24, 6.87, 29.19], [-0.21, 3.95, 29.16], [-11.52, 9.08, 28.91], [-9.57, 12.37, 28.96]], "largest_force_eV_per_A": 0.047}, "notes_on_the_results": {"warnings": ["Alone, the slab of PdSe has states deep in its gap, as a face that isn't fully reconstructed does. Its bare levels, the dipole and the work may therefore be far from a real surface's, and so may the line-up where the crystals hardly bond.", "The joined cell has next to no gap in r²SCAN, so the offsets depend on how the states there are filled.", "The joined cell has rearranged, moving an atom of Pd in PdSe by 2.4 Å, and another search could end elsewhere.", "Alone, the slab of PdSe has rearranged, moving an atom of Pd by 2.3 Å, much as in the joined cell. Its bare levels are that slab's, and the work is measured against it."]}, "run_times": ["structure search with the learned potential PET-MAD and D3 (304 atoms): 1,303 s on 16 vCPUs (AMD EPYC).", "r²SCAN+rVV10 potentials and edges of a bulk crystal in our DFT code, 2 runs (4 to 48 atoms): 4 to 15 s each on 16 vCPUs (AMD EPYC).", "HSE06 band edges of a bulk crystal in our DFT code (4 atoms): 6 s on 16 vCPUs (AMD EPYC).", "HSE06 band edges of a bulk crystal in our DFT code (48 atoms): 32 s on 60 vCPUs (AMD EPYC).", "r²SCAN+rVV10 relaxation of a slab in our DFT code, 3 runs (144 to 304 atoms): 428 to 4,321 s each on 16 vCPUs (AMD EPYC, Intel Xeon).", "r²SCAN+rVV10 single point of a slab in our DFT code (304 atoms): 1,138 s on 60 vCPUs (Intel Xeon).", "r²SCAN+rVV10 single point of a slab in our DFT code, 2 runs (144 to 160 atoms): 195 to 360 s each on 16 vCPUs (AMD EPYC)."]}